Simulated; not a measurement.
{"property": "nucleation of a metal on a surface: a small cluster, flat against heaped", "metal": "Re", "atoms": 3, "substrate": "bare cubic TaN(100), distorted", "series": ["Re clusters on bare cubic TaN(100), distorted, by the number of atoms", "Clusters of 3 atoms on bare cubic TaN(100), distorted, by the metal", "Clusters of 3 Re atoms, by the substrate"], "slab": "The slab was cut from the bulk crystal, with 3 atomic layers. The lowest is held at the bulk's places. Its cell has 96 atoms. Real cubic TaN has vacancies. This perfect, thin slab distorts, which in r²SCAN+rVV10 lifts one top N in four and lowers the energy by about 0.17 eV for each top Ta. That pattern is this cell's, not a measured one, and another functional or an adsorbate can change it. ", "method": "Plane-wave PAW DFT, with a dipole correction, a 3×3 k-mesh and 0.15 eV of Gaussian smearing, from which the energies are extrapolated to none. PBEsol (cutoff 510 eV) chose the structures. r²SCAN+rVV10 (510 eV) and RPBE (510 eV) relaxed those again wherever they give a value, with no wider search. All are on r²SCAN+rVV10's lattice. In the DFT code each final energy had a search for lower electronic states with collinear spins, which doesn't try every magnetic order. There is no spin–orbit, zero-point or thermal term, and no vibrations were calculated. The free atom is in each method's lowest state, which needn't be the real atom's.", "search": "The learned potentials PET-MAD-S v1.6.0 and PET-OMat-S v1.0.0 (with D3) and a third one relaxed 370 random, grown and altered starts, and any that split or came within 4.3 Å of its periodic image was dropped. PBEsol at 450 eV on a 2×2 k-mesh shifted off Γ began to relax 15 of their low structures, and went on with 7, of which 2 had the full settings. A potential also chose some of the relaxations' steps, but every structure here ends on DFT's own forces (at most 0.06 eV/Å, or 0.08 in the other relaxed methods).", "definitions": "A cluster is heaped if an atom sits on top of others, or stands over 1.2 Å above one and clearly further from the slab, so an upright one counts. Any other is called flat, and can be tilted, puckered or even three-dimensional. Either may be a saddle. One under which a bond of the slab has parted counts apart, as reacted. Reactions, alloying and defects weren't searched for. But for their difference, the energies are of the lower of flat and heaped, and a positive binding is a gain.", "known_errors": "This method missed our own marks against measurements. In r²SCAN+rVV10, dimers' binding on metals had a median error of 47% (0.09 eV; always guessing the measured median gives 34%), too strong in 6 of 14, with the right sign in 10 of 11 changes over 0.1 eV. Lone atoms' binding, nearly all on metals, had a median error of 26% (0.53 eV; always guessing the measured median gives 15%), too strong in 21 of 26, with the right sign in 48 of 62 changes over 0.1 eV. Whether the flat cluster of six is the lower gave the observed wetting in 50 of 59 pairs, and wrongly said 'wets' in 9 and 'does not wet' in 0, while guessing that metals alone are wetted gets 50. No nitride, silica or passivated face was among these. A search of twice the effort from another seed, on 25 random pairs of this sort, ended over 0.1 eV lower for 8 of 129 structures and as much higher for 1 (by at most 1.2 eV, or 11% of that one's binding against free atoms). It found 6 forms that the first hadn't, and missed 3. With a denser mesh (and a metal one layer thicker) or a wider sheet, the binding per atom of 12 clusters of four against free atoms moved by at most 0.09 eV (2%). Heaped less flat moved by at most 0.11 eV (10% of its mean size), but for one case whose new search missed the lowest heap, by 2.0 eV.", "doubts": ["Some of these results are doubtful; see the notes after them."], "energies_eV": {"binding per atom, against lone adatoms": {"PBEsol": 1.18, "r²SCAN+rVV10": 1.07, "RPBE": 1.01}, "binding of the last atom, against a lone adatom": {"PBEsol": 1.91, "r²SCAN+rVV10": 1.78, "RPBE": 1.66}, "energy per atom over the bulk metal": {"PBEsol": 2.62, "r²SCAN+rVV10": 2.64, "RPBE": 2.52}, "binding per atom, against free atoms": {"PBEsol": 6.17, "r²SCAN+rVV10": 5.32, "RPBE": 4.52}}, "agreement_on_the_sign": {"binding per atom, against lone adatoms": "all 3 methods agree"}, "forms_not_found": {"heaped": "Of the heaped structures that PBEsol followed, 3 became flat."}, "reacted_over_the_lowest_intact_in_PBEsol_eV": -1.66, "structures_in_PBEsol": {"surface_cell_ang": [[12.41, 0.0], [0.0, 12.41]], "flat": {"shape": "a line", "raised_atoms": 0, "distances_between_neighbours_ang": [2.46, 2.46], "each_atom's_nearest_in_the_slab_ang": ["N 1.99", "N 1.92", "N 1.99"], "heights_over_the_clean_slab's_highest_atom_but_H_ang": [1.53, 1.41, 1.53], "largest_move_of_a_slab_atom_but_H_ang": 0.3, "bader_charge_e": -0.56, "atoms'_Hirshfeld_moments_muB": [0.0, 0.0, 0.0], "moment_of_the_cell_muB": 0.0, "work_function_eV": 3.82, "binding_within_the_cluster_lifted_off_and_frozen_eV": 6.34, "binding_of_that_frozen_cluster_to_the_slab_eV": 12.17, "distance_to_its_periodic_image_ang": 7.5, "atoms_from_its_middle_ang": ["Re -0.02 2.46 0.04", "Re 0.03 0.00 -0.08", "Re -0.01 -2.46 0.04"], "nearest_slab_atoms_ang": ["N -0.09 0.00 -2.00", "N 0.03 3.12 -1.84", "N 0.03 -3.13 -1.83", "Ta -1.71 1.57 -1.69", "Ta -1.71 -1.58 -1.69", "Ta 1.73 -1.56 -1.71", "Ta 1.72 1.56 -1.71", "Ta -1.64 4.63 -1.85", "Ta -1.64 -4.64 -1.85", "Ta 1.66 -4.73 -1.85", "Ta 1.66 4.73 -1.85"]}, "reacted": {"shape": "planar", "distances_between_neighbours_ang": [2.45, 2.45], "each_atom's_nearest_in_the_slab_ang": ["N 1.91", "N 1.91", "N 1.92"], "heights_over_the_clean_slab's_highest_atom_but_H_ang": [1.4, 1.38, 1.5], "slab_bonds_parted": {"N–Ta": 6}, "largest_move_of_a_slab_atom_but_H_ang": 1.9, "bader_charge_e": -0.27, "atoms'_Hirshfeld_moments_muB": [0.0, 0.0, 0.0], "moment_of_the_cell_muB": 0.0, "work_function_eV": 4.0, "distance_to_its_periodic_image_ang": 10.0, "atoms_from_its_middle_ang": ["Re -1.65 0.85 -0.03", "Re 0.85 -1.65 -0.05", "Re 0.80 0.80 0.07"], "nearest_slab_atoms_ang": ["N -3.55 0.86 -0.26", "N 0.82 -3.55 -0.26", "N 1.02 1.05 -1.82", "Ta 2.50 -0.76 -1.72", "Ta -0.81 -0.78 -1.75", "Ta -0.74 2.50 -1.74", "Ta 2.31 -3.72 -1.63", "Ta -3.72 2.35 -1.63", "Ta -0.62 -3.79 -1.68", "Ta -3.81 -0.59 -1.68", "Ta 2.59 2.58 -1.77"]}}, "lone_adatom": {"binding_against_the_free_atom_eV": {"PBEsol": 4.99, "r²SCAN+rVV10": 4.25, "RPBE": 3.51}, "in_PBEsol": {"each_atom's_nearest_in_the_slab_ang": ["N 1.94"], "heights_over_the_clean_slab's_highest_atom_but_H_ang": [1.4], "largest_move_of_a_slab_atom_but_H_ang": 0.48, "bader_charge_e": -0.36, "atoms'_Hirshfeld_moments_muB": [0.0], "moment_of_the_cell_muB": 0.0, "work_function_eV": 3.44}}, "free_atom's_unpaired_electrons": {"PBEsol": 5.0, "r²SCAN+rVV10": 5.0, "RPBE": 5.0}, "bulk_metal_cohesive_energy_eV": {"PBEsol": 8.79, "r²SCAN+rVV10": 7.96, "RPBE": 7.05}, "clean_slab_in_PBEsol": {"work_function_eV": 3.39}, "other_runs": "Those of the lone adatom, the clean slab and the other references are in this pair's record of two atoms, and each smaller cluster's in its own.", "notes_on_the_results": {"doubts": ["With 1, 2 and 3 Re a reacted structure lies lower in PBEsol, so the intact ones that the energies use are only metastable.", "The clean slab is magnetic in r²SCAN+rVV10, which may be an artefact, and the energies there include whatever of that magnetism the metal quenches."]}, "run_times": ["relaxations with a learned potential, and not DFT, 3 runs (99 atoms): 1 to 20 s each on one shared H100.", "search for a cluster's structures on the learned potential PET-MAD-S v1.6.0 (99 atoms): 831 s on 8 vCPUs (AMD EPYC).", "search for a cluster's structures on the learned potential PET-OMat-S v1.0.0 (99 atoms): 566 s on 8 vCPUs (AMD EPYC).", "PBEsol points of a first look at a cluster, in the DFT code, 5 runs (99 atoms): 255 to 380 s each on 16 vCPUs (AMD EPYC, Intel Xeon, Intel Xeon 6975P-C).", "PBEsol points of a first look at a cluster (first steps chosen on PET-OMat-S v1.0.0, corrected to them), in the DFT code, 4 runs (99 atoms): 253 to 366 s each on 16 vCPUs (AMD EPYC, AMD EPYC 9755, Intel Xeon).", "PBEsol points of a first look at a cluster (first steps chosen on PET-MAD-S v1.6.0, corrected to them), in the DFT code, 6 runs (99 atoms): 226 to 508 s each on 16 vCPUs (AMD EPYC 9755, Intel Xeon, Intel Xeon 6975P-C).", "PBEsol points that relax a cluster (first steps chosen on PET-MAD-S v1.6.0, corrected to them), in the DFT code, 2 runs (99 atoms): 398 to 595 s each on 8 vCPUs (AMD EPYC).", "PBEsol points that relax a cluster (first steps chosen on PET-OMat-S v1.0.0, corrected to them), in the DFT code (99 atoms): 363 s on 8 vCPUs (Intel Xeon).", "PBEsol points that relax a cluster (first steps chosen on PET-MAD-S v1.6.0, corrected to them), in the DFT code, 3 runs (99 atoms): 760 to 1,629 s each on 16 vCPUs (AMD EPYC, Intel Xeon).", "PBEsol points that relax a cluster, in the DFT code (99 atoms): 372 s on 8 vCPUs (AMD EPYC).", "PBEsol points that relax a cluster, with the search for lower states (first steps chosen on PET-MAD-S v1.6.0, corrected to them), in the DFT code (99 atoms): 691 s on 32 vCPUs (AMD EPYC).", "PBEsol points that relax a cluster, with the search for lower states, in the DFT code (99 atoms): 600 s on 32 vCPUs (AMD EPYC).", "r²SCAN+rVV10 points that relax a cluster, with the search for lower states (first steps chosen on PET-MAD-S v1.6.0, corrected to them), in the DFT code (99 atoms): 4,949 s on 32 vCPUs (AMD EPYC).", "RPBE points that relax a cluster, with the search for lower states (first steps chosen on PET-MAD-S v1.6.0, corrected to them), in the DFT code (99 atoms): 1,936 s on 32 vCPUs (AMD EPYC).", "PBEsol single points of a cluster lifted off its slab, with the search for lower states, in the DFT code (3 atoms): 42 s on 8 vCPUs (AMD EPYC 9755)."]}